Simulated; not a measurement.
{"formula": "Sc5In2Te2", "space_group": "Cmce", "property": "Bader charges", "method": {"name": "r²SCAN, with Bader's analysis of the density", "program": "our DFT code", "known_error": "In our tests on over 100 crystals, our DFT code's and VASP's mean charges of an element differed by 0.01 e in the median, and by about 0.3 e at most, in perchlorates, where our DFT code's match a calculation with all the electrons."}, "notes": ["A Bader charge is not an oxidation state: in a salt it's usually smaller, and in an alloy it also counts how the atoms share the space.", "Our own script averages the atoms' charges, and gives any maximum of the density on a bond between two like atoms of a non-metal or metalloid to those atoms.", "Electrons between the atoms, as in an electride, count as an atom's unless the density has a maximum there.", "The values leave out spin–orbit coupling.", "The remaining notes are on the crystal's structure and ground state.", "r²SCAN can give a metal moments that are too large, or that the real one lacks, and can choose the wrong order."], "structure": {"cell": {"a": 14.63, "b": 7.7, "c": 7.691}, "sites": [["Sc", "4a", 0, 0, 0], ["Sc", "16g", 0.134, 0.1658, 0.3327], ["In", "8f", 0, 0.1329, 0.6313], ["Te", "8d", 0.2039, 0, 0]], "relaxed_in": "r²SCAN", "starting_structure": "a guess, made by putting other elements into another crystal's structure, and relaxing or resizing it with learned potentials"}, "values": {"mean_charges_e": {"Sc": 1.41, "In": -1.91, "Te": -1.61}, "mean_basin_volumes_Å3": {"Sc": 13.6, "In": 35.1, "Te": 39.3}}, "ground_state": {"method": "r²SCAN", "program": "our DFT code", "energy_above_hull_meV_per_atom": 8, "magnetic_order": "ferromagnetic"}, "run_times": {"this_property": ["Our DFT code, r²SCAN single point with Bader charges (18 atoms, 200 k-points, spin-polarised): 2.6 min on 16 vCPUs (Intel Xeon)."]}}